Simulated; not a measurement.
{"formula": "Sc10Ga3As3", "space_group": "P-62m", "property": "orbital make-up of the electronic states", "method": {"name": "r²SCAN, with Löwdin's projections of the states", "program": "our DFT code", "known_error": "In our tests on 61 crystals, our DFT code and VASP agreed within 0.05 eV on a centre and 1 point on a share nine times in ten, but another choice of orbitals often changes a share by 10 to 60% of itself, and typically moves a centre by 0.1 eV, or by 0.3 for an early metal's d and 0.7 for a metal's p."}, "notes": ["Our DFT code projects the states on free atoms' orbitals, made orthogonal by Löwdin's method, and our own script averages over energy, so counts and shares are approximate.", "A shell's centre is the mean energy of the middle 80% of its filled states, over all its element's atoms, and its marks are the means around their 10% and 90% points. Its count includes its share of the bonds, so a formally empty shell has one too.", "Energies are from the Fermi level, and states are counted down to −17 eV. A shell may have gaps between its marks, so its centre is a mean and needn't be a level. Weight in a distant band can pull a mark far out, and the centre too.", "Densities of states are of both spins, and are converged to about 5%, except beside narrow peaks and in dips. Those at the Fermi level are averaged over about 0.1 eV, so beside a steep edge they take in its tail.", "The rest of the states lies in shells that aren't named, such as most elements' outer s, or in no orbital, as between the atoms. Most metals' empty p shells aren't projected on, so their neighbours' counts and shares take in part of that weight.", "The d shell of Sc is wide enough to take in part of the neighbours' states, so its weight in the filled states and at the Fermi level can be too high."], "caution": "The crystal's structure or ground state is in some doubt; see the notes after the results.", "structure": {"cell": {"a": 7.934, "c": 5.906}, "sites": [["Sc", "3f", 0.2398, 0, 0], ["Sc", "3g", 0.7595, 0, 0.5], ["Sc", "4h", "1/3", "2/3", 0.2465], ["Ga", "3f", 0.6062, 0, 0], ["As", "3g", 0.3926, 0, 0.5]], "relaxed_in": "r²SCAN", "starting_structure": "a guess, made by putting other elements into another crystal's structure, and relaxing or resizing it with learned potentials"}, "values": {"filled_shells": {"Sc 3d": {"electrons_per_atom": 1.8, "centre_eV": -1.61, "lower_mark_eV": -5.2, "upper_mark_eV": -0.2}, "Ga 4s": {"electrons_per_atom": 1.3, "centre_eV": -6.34, "lower_mark_eV": -7.1, "upper_mark_eV": -3.6}, "Ga 4p": {"electrons_per_atom": 2.8, "centre_eV": -1.68, "lower_mark_eV": -4.3, "upper_mark_eV": -0.6}, "As 4s": {"electrons_per_atom": 1.6, "centre_eV": -11.62, "lower_mark_eV": -11.9, "upper_mark_eV": -9.7}, "As 4p": {"electrons_per_atom": 4.0, "centre_eV": -3.63, "lower_mark_eV": -5.0, "upper_mark_eV": -2.0}}, "states_at_the_fermi_level_per_eV_per_atom": 0.45, "mean_states_per_eV_per_atom_in_ranges_from_the_fermi_level": {"−1.5 to 0 eV": 0.75, "−0.3 to 0 eV": 0.61, "0 to 0.3 eV": 0.5, "0 to 1.5 eV": 0.87}, "shares_at_the_fermi_level_percent": {"Sc 3d": 85, "Ga 4p": 6, "As 4p": 2, "the rest": 7}, "states_at_the_fermi_level_per_eV_per_atom_of_its_element": {"Sc 3d": 0.61, "Ga 4s": 0.005, "Ga 4p": 0.14, "As 4s": 0.005, "As 4p": 0.041}}, "ground_state": {"method": "r²SCAN", "program": "our DFT code", "energy_above_hull_meV_per_atom": 0, "magnetic_order": "ferromagnetic", "kind_of_order_is_decided_in_this_method": false}, "notes_on_the_results": {"notes": ["Within 1.5 eV of the Fermi level the density of states, per eV and atom and averaged over about 0.1 eV, is highest (1.23) at −1.05 eV. It stays above half of that from −1.33 to −0.63 eV. Within 1.5 eV of the Fermi level it is lowest (0.45) at the Fermi level.", "The remaining notes are on the crystal's structure and ground state.", "The magnetic order is undecided, since the lowest states are too close to rank with confidence. DFT often gives a metal weak moments that the real one lacks, so this one's may not be real."]}, "run_times": {"this_property": ["Our DFT code, r²SCAN single point with density of states (16 atoms, 150 k-points, 1,100-point k-mesh for the density of states, spin-polarised): 1.8 min on 16 vCPUs (AMD EPYC)."]}}